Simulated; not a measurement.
{"material": "P-3m1 MgBr₂(0001) on P-6c2 BaTiSi₃O₉(0001)", "family": "junctions of semiconductors and insulators", "design": {"substrate": "BaTiSi3O9", "film": "MgBr2", "fit": 1}, "method": "One abrupt interface between two stoichiometric slabs in vacuum, at 0 K, with the film strained to the substrate. Indices are on the axes of each space group's standard setting. Each crystal was relaxed beforehand in r²SCAN+rVV10 in VASP. The learned potential PET-MAD ranked its faces and endings, and with D3 chose the arrangement, and but for magnetic metals and some other magnets set the film's thinning and inner displacements and each slab's far face, which DFT holds as they are. r²SCAN+rVV10 in our DFT code (PAW, 480 eV, dipole correction) relaxed up to 6 Å on each side of the interface, and the same atoms of each slab alone, for up to three pairs of endings. The values are those of the pair with the highest work of separation less the cost of its two cuts, which is the potential's less what the bare slabs gain in DFT. Band edges are those of the unstrained bulk crystals in HSE06, plus any spin–orbit shift from r²SCAN in VASP, lined up by the atoms' potentials in each slab's middle, and followed to the interface along any field there.", "check_against_measurements": {"summary": "The valence offsets were compared with published measurements on 103 pairs, whatever face was measured, and the conduction offsets on 40, many of them derived from measured gaps. They were 0.91 and 0.93 eV off (root mean square). Half of the valence offsets were within 0.38 eV, but 19 missed by over 1 eV, and the worst by 3.9 eV. Sorted afterwards, those with a face that is said to be made neutral by a partly filled plane, or with a warning of a field, did no better than predicting no change, and those with a gap of over 6 eV were about 1.2 eV off. The work and the dipole are unchecked. About a fifth of the library was added after this comparison: most of its magnets, ordered alloys and semimetals, every crystal of over 24 atoms, and those with Pr, Nd or a noble gas.", "properties": {"valence offset": {"bar": "missed, with a mean error in a change of 0.92 eV, against a bar of 0.35 and 1.76 for predicting no change", "least_change_taken_as_resolved": "0.95 eV"}, "conduction offset": {"bar": "missed, with a mean error in a change of 0.70 eV, against a bar of 0.35 and 1.42 for predicting no change", "least_change_taken_as_resolved": "0.95 eV"}}}, "warnings": ["Only those faces of BaTiSi₃O₉ that have small cells were tried, so it may have one of lower energy.", "Nothing tests how far the two crystals would react in time, or whether this interface could be grown. Other faces, endings or oxygen contents can give very different values."], "caution": "Some of these results are doubtful; see the notes after them.", "substrate": {"formula": "BaTiSi3O9", "space_group": "P-6c2", "lattice_lengths_A": [6.63, 6.63, 9.784], "face": "(0001)", "cells_in_the_ending": 2, "outer_planes_before_relaxing": "O₃, Si₆O₆ at 1.3 Å, O₆ at 2.7 Å", "on_the_relaxed_bare_face": "each element's outermost atom lies at a depth of 0.0 Å for O, 0.5 Å for Si, 2.8 Å for Ba and 3.3 Å for Ti", "hse06_gap_eV": 5.07, "r2scan_rvv10_gap_without_spin_orbit_coupling_eV": 3.72, "spin_orbit_coupling_included": true, "bare_ionisation_energy_eV": 8.27, "bare_electron_affinity_eV": 3.2}, "film": {"formula": "MgBr2", "space_group": "P-3m1", "lattice_lengths_A": [3.824, 3.824, 6.25], "face": "(0001)", "cells_in_the_ending": 1, "outer_planes_before_relaxing": "Br, Mg at 1.5 Å, Br at 3.0 Å", "on_the_relaxed_bare_face": "each element's outermost atom lies at a depth of 0.0 Å for Br and 1.5 Å for Mg", "note": "The lattice lengths are the unstrained crystal's, and the bare levels the strained film's.", "hse06_gap_eV": 5.46, "r2scan_rvv10_gap_without_spin_orbit_coupling_eV": 5.14, "spin_orbit_coupling_included": true, "bare_ionisation_energy_eV": 7.87, "bare_electron_affinity_eV": 2.41}, "fit": "6 cells of MgBr₂(0001) on 2 of BaTiSi₃O₉(0001), with [1-100] along [11-20], in 76.1 Å² and 166 atoms; the film is strained by +0.1% and +0.1% in the plane and +0.4% along its normal", "values": {"valence_offset_eV": 0.26, "conduction_offset_eV": 0.65, "work_of_separation_J_per_m2": 0.21, "shortest_distance_across_A": 3.2, "interface_dipole_eV": -0.15, "alignment": "staggered (type II), with the lower conduction edge in BaTiSi₃O₉ and the higher valence edge in MgBr₂"}, "standard_errors": {"valence_offset_eV": 0.14, "conduction_offset_eV": 0.14, "interface_dipole_eV": 0.1, "shortest_distance_across_A": 0.04}, "definitions": {"valence_offset_eV": "The film's valence edge less the substrate's.", "conduction_offset_eV": "The film's conduction edge less the substrate's.", "work_of_separation_J_per_m2": "The energy to part the interface into two relaxed slabs, with the film still strained.", "shortest_distance_across_A": "The shortest distance between an atom of the substrate and one of the film.", "interface_dipole_eV": "How far joining raises the film's levels against the substrate's, from where a common vacuum level puts them.", "standard_errors": "Rough allowances for tied endings, a field in a slab, charge in r²SCAN's bands or a semimetal's gap on the k-mesh. They aren't statistical, and leave out the method's own error."}, "search": ["the learned potential PET-MAD, with D3's dispersion, relaxed 32 placings of 2 pairs of endings, and has a work of separation of 0.20 J/m² for this one", "BaTiSi₃O₉(0001) is made neutral by a partly filled outer plane, and ends, before relaxing and in 2 cells of its face, in O₃, Si₆O₆ at 1.3 Å, O₆ at 2.7 Å", "MgBr₂ ends, before relaxing and in one cell of its face, in Br, Mg at 1.5 Å, Br at 3.0 Å"], "other_endings": ["in the same DFT with BaTiSi₃O₉ ending in O₃, Ba₂Ti₂ at 1.1 Å, O₆ at 2.2 Å, which ranks 0.00 J/m² behind: valence offset −0.02 eV, conduction offset +0.37 eV, dipole −0.35 eV and work of separation 0.20 J/m², with a bare ionisation energy of 8.19 eV for BaTiSi₃O₉ and Br–O nearest across (its joined cell's furthest atom, of O, moved 1.27 Å; less sure, for a rearranged joined cell and a rearranged bare slab)", "another pair of endings ties with the first, in this ranking or in the potential's alone, so its values could have come first"], "bonding": "shortest distance across 3.20 Å (Br–O, the film's atom first); contacts within 1.17 times their covalent radii and 0.7 Å of both atoms' shortest: none", "structure": {"cell_A": [[6.63, 0.0, 0.0], [0.0, 11.484, 0.0], [0.0, 0.0, 51.2]], "symbols": "O O O Ba Ti Ba Ti O O O O O O Si Si Si O O O Si Si Si O O O O O O O O O Ba Ti Ba Ti O O O O O O Si Si Si O O O Si Si Si O O O O O O O O O Ba Ti Ba Ti O O O O O O Si Si Si O O O Si Si Si O O O O O O O O O Ba Ti Ba Ti O O O O O O Si Si Si O O O Si Si Si O O O O O O Br Mg Br Br Mg Br Br Mg Br Br Mg Br Br Mg Br Br Mg Br Br Mg Br Br Mg Br Br Mg Br Br Mg Br Br Mg Br Br Mg Br Br Mg Br Br Mg Br Br Mg Br Br Mg Br Br Mg Br Br Mg Br", "substrate_atoms": 112, "positions_from_the_learned_potential_A": [[3.29, 9.59, 6.81], [6.51, 2.59, 6.91], [5.57, 5.21, 7.1], [0.02, 0.51, 8.07], [3.3, 9.65, 8.45], [3.5, 5.8, 8.1], [6.35, 3.94, 8.01], [4.16, 8.16, 9.21], [1.56, 9.63, 9.16], [4.17, 11.18, 9.13], [0.73, 2.52, 9.37], [4.8, 3.75, 9.17], [0.95, 5.21, 9.07], [1.61, 2.35, 10.67], [3.82, 0.32, 10.6], [4.48, 3.18, 10.63], [2.27, 0.82, 10.6], [4.83, 1.59, 10.74], [2.87, 3.38, 10.81], [4.98, 7.99, 10.6], [0.57, 5.94, 10.44], [1.15, 8.9, 10.56], [5.63, 6.49, 10.48], [1.5, 7.31, 10.52], [6.17, 9.1, 10.67], [1.75, 9.64, 11.85], [4.18, 10.84, 11.82], [4.05, 8.08, 11.9], [5.1, 3.98, 11.86], [0.88, 5.14, 11.81], [0.74, 2.35, 12.03], [0.0, 0.0, 13.0], [3.32, 9.57, 13.0], [3.32, 5.74, 13.0], [6.63, 3.83, 13.0], [4.92, 9.63, 14.11], [2.46, 10.93, 14.11], [2.57, 8.15, 14.11], [1.6, 3.89, 14.11], [5.77, 5.18, 14.11], [5.88, 2.41, 14.11], [5.0, 2.31, 15.45], [2.82, 0.25, 15.45], [2.12, 3.18, 15.45], [4.36, 0.8, 15.45], [1.82, 1.57, 15.45], [3.76, 3.38, 15.45], [1.69, 8.06, 15.45], [6.13, 5.99, 15.45], [5.44, 8.92, 15.45], [1.05, 6.54, 15.45], [5.14, 7.31, 15.45], [0.44, 9.12, 15.45], [2.57, 8.15, 16.79], [4.92, 9.63, 16.79], [2.46, 10.93, 16.79], [5.88, 2.41, 16.79], [1.6, 3.89, 16.79], [5.77, 5.18, 16.79], [0.0, 0.0, 17.89], [3.32, 9.57, 17.89], [3.32, 5.74, 17.89], [6.63, 3.83, 17.89], [4.06, 8.15, 19.0], [1.71, 9.63, 19.0], [4.17, 10.93, 19.0], [0.75, 2.41, 19.0], [5.03, 3.89, 19.0], [0.86, 5.18, 19.0], [1.63, 2.31, 20.34], [3.81, 0.25, 20.34], [4.51, 3.18, 20.34], [2.27, 0.8, 20.34], [4.81, 1.57, 20.34], [2.87, 3.38, 20.34], [4.94, 8.06, 20.34], [0.5, 5.99, 20.34], [1.19, 8.92, 20.34], [5.58, 6.54, 20.34], [1.49, 7.31, 20.34], [6.19, 9.12, 20.34], [1.75, 9.71, 21.61], [4.24, 10.92, 21.67], [4.02, 8.14, 21.68], [5.03, 3.89, 21.71], [0.94, 5.12, 21.61], [0.67, 2.35, 21.64], [0.01, 11.24, 22.87], [3.32, 9.61, 22.8], [3.51, 5.95, 23.28], [0.08, 3.87, 22.64], [4.84, 9.15, 23.99], [2.58, 11.39, 23.68], [2.13, 8.74, 23.91], [1.73, 3.61, 23.68], [6.29, 5.29, 23.82], [5.64, 2.5, 24.18], [4.45, 2.3, 25.14], [2.49, 0.23, 25.25], [1.73, 3.24, 25.24], [4.03, 0.85, 25.65], [1.54, 1.62, 25.52], [3.41, 3.45, 25.56], [1.85, 8.67, 25.53], [0.23, 5.86, 25.25], [5.14, 8.38, 25.44], [1.51, 6.85, 25.42], [5.47, 6.71, 25.59], [0.06, 8.93, 25.8], [3.58, 8.36, 26.06], [2.05, 10.38, 26.02], [0.78, 4.38, 25.96], [4.25, 0.82, 44.39], [3.14, 10.39, 42.88], [5.35, 10.39, 41.39], [4.25, 0.83, 38.09], [3.15, 10.4, 36.59], [5.36, 10.4, 35.09], [4.26, 0.84, 31.81], [3.15, 10.4, 30.32], [5.35, 10.39, 28.83], [4.25, 4.65, 44.39], [3.14, 2.74, 42.88], [5.35, 2.74, 41.39], [4.25, 4.65, 38.09], [3.15, 2.74, 36.59], [5.36, 2.74, 35.09], [4.27, 4.63, 31.85], [3.15, 2.75, 30.33], [5.36, 2.75, 28.77], [0.93, 2.74, 44.39], [6.46, 0.82, 42.88], [2.04, 0.82, 41.39], [0.94, 2.74, 38.09], [6.46, 0.83, 36.59], [2.04, 0.83, 35.09], [0.92, 2.73, 31.81], [6.46, 0.81, 30.3], [2.05, 0.84, 28.84], [4.25, 8.48, 44.39], [3.14, 6.56, 42.88], [5.35, 6.56, 41.39], [4.25, 8.48, 38.09], [3.15, 6.57, 36.59], [5.36, 6.57, 35.09], [4.25, 8.5, 31.86], [3.15, 6.58, 30.4], [5.36, 6.58, 28.89], [0.93, 6.56, 44.39], [6.46, 4.65, 42.88], [2.04, 4.65, 41.39], [0.94, 6.57, 38.09], [6.46, 4.66, 36.59], [2.04, 4.65, 35.09], [0.94, 6.57, 31.88], [6.47, 4.68, 30.34], [2.08, 4.68, 28.88], [0.93, 10.39, 44.39], [6.46, 8.48, 42.88], [2.04, 8.48, 41.39], [0.94, 10.4, 38.09], [6.46, 8.48, 36.59], [2.04, 8.48, 35.09], [0.94, 10.42, 31.84], [6.46, 8.5, 30.37], [2.02, 8.47, 28.9]], "relaxed_positions_A": [[3.29, 9.59, 6.81], [6.51, 2.59, 6.91], [5.57, 5.21, 7.1], [0.02, 0.51, 8.07], [3.3, 9.65, 8.45], [3.5, 5.8, 8.1], [6.35, 3.94, 8.01], [4.16, 8.16, 9.21], [1.56, 9.63, 9.16], [4.17, 11.18, 9.13], [0.73, 2.52, 9.37], [4.8, 3.75, 9.17], [0.95, 5.21, 9.07], [1.61, 2.35, 10.67], [3.82, 0.32, 10.6], [4.48, 3.18, 10.63], [2.27, 0.82, 10.6], [4.83, 1.59, 10.74], [2.87, 3.38, 10.81], [4.98, 7.99, 10.6], [0.57, 5.94, 10.44], [1.15, 8.9, 10.56], [5.63, 6.49, 10.48], [1.5, 7.31, 10.52], [6.17, 9.1, 10.67], [1.75, 9.64, 11.85], [4.18, 10.84, 11.82], [4.05, 8.08, 11.9], [5.1, 3.98, 11.86], [0.88, 5.14, 11.81], [0.74, 2.35, 12.03], [0.0, 0.0, 13.0], [3.32, 9.57, 13.0], [3.32, 5.74, 13.0], [6.63, 3.83, 13.0], [4.92, 9.63, 14.11], [2.46, 10.93, 14.11], [2.57, 8.15, 14.11], [1.6, 3.89, 14.11], [5.77, 5.18, 14.11], [5.88, 2.41, 14.11], [5.0, 2.31, 15.45], [2.82, 0.25, 15.45], [2.12, 3.18, 15.45], [4.36, 0.8, 15.45], [1.82, 1.57, 15.45], [3.76, 3.38, 15.45], [1.69, 8.06, 15.45], [6.13, 5.99, 15.45], [5.44, 8.92, 15.45], [1.05, 6.54, 15.45], [5.14, 7.31, 15.45], [0.44, 9.12, 15.45], [2.57, 8.15, 16.79], [4.92, 9.63, 16.79], [2.46, 10.93, 16.79], [5.88, 2.41, 16.79], [1.6, 3.89, 16.79], [5.77, 5.18, 16.79], [0.0, 0.0, 17.89], [3.32, 9.57, 17.89], [3.32, 5.74, 17.89], [6.63, 3.83, 17.89], [4.06, 8.15, 19.0], [1.71, 9.63, 19.0], [4.17, 10.93, 19.0], [0.75, 2.41, 19.0], [5.03, 3.89, 19.0], [0.86, 5.18, 19.0], [1.63, 2.31, 20.34], [3.81, 0.25, 20.34], [4.51, 3.18, 20.34], [2.27, 0.8, 20.34], [4.81, 1.57, 20.34], [2.87, 3.38, 20.34], [4.94, 8.06, 20.34], [0.5, 5.99, 20.34], [1.19, 8.92, 20.34], [5.58, 6.54, 20.34], [1.49, 7.31, 20.34], [6.19, 9.12, 20.34], [1.75, 9.7, 21.62], [4.24, 10.92, 21.67], [4.03, 8.14, 21.68], [5.03, 3.89, 21.71], [0.95, 5.12, 21.61], [0.68, 2.35, 21.65], [0.0, 11.26, 22.86], [3.32, 9.62, 22.8], [3.5, 5.95, 23.27], [0.08, 3.87, 22.65], [4.84, 9.15, 23.98], [2.58, 11.37, 23.68], [2.13, 8.72, 23.91], [1.73, 3.6, 23.68], [6.3, 5.3, 23.83], [5.64, 2.51, 24.18], [4.45, 2.3, 25.13], [2.49, 0.22, 25.25], [1.73, 3.24, 25.24], [4.02, 0.85, 25.63], [1.54, 1.61, 25.51], [3.4, 3.44, 25.57], [1.85, 8.66, 25.53], [0.23, 5.87, 25.25], [5.14, 8.38, 25.43], [1.51, 6.86, 25.44], [5.47, 6.72, 25.58], [0.05, 8.93, 25.8], [3.58, 8.37, 26.06], [2.04, 10.37, 26.02], [0.78, 4.39, 25.96], [4.25, 0.83, 44.43], [3.15, 10.4, 42.93], [5.36, 10.4, 41.43], [4.26, 0.83, 38.13], [3.15, 10.4, 36.63], [5.36, 10.4, 35.13], [4.26, 0.84, 31.81], [3.15, 10.4, 30.31], [5.35, 10.39, 28.81], [4.25, 4.66, 44.43], [3.15, 2.74, 42.93], [5.36, 2.74, 41.43], [4.26, 4.66, 38.13], [3.15, 2.75, 36.63], [5.36, 2.75, 35.13], [4.27, 4.64, 31.84], [3.15, 2.75, 30.34], [5.36, 2.75, 28.77], [0.94, 2.74, 44.43], [6.46, 0.83, 42.93], [2.04, 0.83, 41.43], [0.94, 2.75, 38.13], [6.47, 0.83, 36.63], [2.04, 0.83, 35.13], [0.92, 2.74, 31.81], [6.46, 0.82, 30.3], [2.05, 0.85, 28.83], [4.25, 8.48, 44.43], [3.15, 6.57, 42.93], [5.36, 6.57, 41.43], [4.26, 8.49, 38.13], [3.15, 6.58, 36.63], [5.36, 6.58, 35.13], [4.25, 8.5, 31.85], [3.15, 6.58, 30.37], [5.36, 6.57, 28.87], [0.94, 6.57, 44.43], [6.46, 4.66, 42.93], [2.04, 4.66, 41.43], [0.94, 6.58, 38.13], [6.47, 4.66, 36.63], [2.04, 4.66, 35.13], [0.94, 6.57, 31.87], [6.48, 4.68, 30.34], [2.07, 4.68, 28.87], [0.94, 10.4, 44.43], [6.46, 8.49, 42.93], [2.04, 8.48, 41.43], [0.94, 10.4, 38.13], [6.47, 8.49, 36.63], [2.04, 8.49, 35.13], [0.94, 10.42, 31.83], [6.46, 8.49, 30.36], [2.02, 8.47, 28.88]], "largest_force_eV_per_A": 0.024}, "notes_on_the_results": {"warnings": ["BaTiSi₃O₉'s bare levels, and so the dipole, are those of its partly filled plane, and may be far from a real surface's. So may the line-up, where the crystals hardly bond.", "The joined cell has rearranged, moving an atom of O in BaTiSi₃O₉ by 1.9 Å, and another search could end elsewhere.", "Alone, the slab of BaTiSi₃O₉ has rearranged, moving an atom of O by 1.9 Å, much as in the joined cell. Its bare levels are that slab's, and the work is measured against it."]}, "run_times": ["structure search with the learned potential PET-MAD and D3 (166 atoms): 644 s on 16 vCPUs (AMD EPYC).", "r²SCAN+rVV10 potentials and edges of a bulk crystal in our DFT code, 2 runs (3 to 28 atoms): 4 to 8 s each on 16 vCPUs (AMD EPYC).", "HSE06 band edges of a bulk crystal in our DFT code (28 atoms): 24 s on 60 vCPUs (Intel Xeon).", "HSE06 band edges of a bulk crystal in our DFT code (3 atoms): 5 s on 16 vCPUs (AMD EPYC).", "r²SCAN+rVV10 relaxation of a slab in our DFT code, 5 runs (54 to 166 atoms): 34 to 430 s each on 16 vCPUs (Intel Xeon).", "r²SCAN+rVV10 single point of a slab in our DFT code, 5 runs (54 to 166 atoms): 38 to 321 s each on 16 vCPUs (Intel Xeon)."]}